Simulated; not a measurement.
{"material": "Cmcm TiSi₂(010) on C2/m As₂Te₃(201)", "family": "metals on semiconductors and insulators", "design": {"substrate": "As2Te3", "film": "TiSi2 Cmcm", "fit": 1}, "method": "One abrupt interface between two stoichiometric slabs in vacuum, at 0 K, with the film strained to the substrate. Indices are on the axes of each space group's standard setting. Each crystal was relaxed beforehand in r²SCAN+rVV10 in VASP. The learned potential PET-MAD ranked its faces and endings, and with D3 chose the arrangement, and but for magnetic metals and some other magnets set the film's thinning and inner displacements and each slab's far face, which DFT holds as they are. r²SCAN+rVV10 in our DFT code (PAW, 480 eV, dipole correction) relaxed up to 6 Å on each side of the interface, and the same atoms of each slab alone, for up to three pairs of endings. The values are those of the pair with the highest work of separation less the cost of its two cuts, which is the potential's less what the bare slabs gain in DFT. Band edges are those of the unstrained bulk crystals in HSE06, plus any spin–orbit shift from r²SCAN in VASP, lined up by the atoms' potentials in each slab's middle, and followed to the interface along any field there.", "check_against_measurements": {"summary": "The barriers were compared with published measurements on 249 pairs, whatever face was measured and with a pair's two barriers related by its measured gap, and were 0.45 eV off for electrons and 0.53 for holes (root mean square), with the largest misses on wide gaps. Their differences between two substrates under one metal beat predicting none, though for electrons only narrowly without the gaps of over 5 eV, but those between two metals on one substrate didn't: they were 0.44 eV off against 0.38, though 70% of those measured at 0.2 eV or more had the right sign. The works were compared with those of 62 pairs, mostly from liquid drops on ceramics or glass and then raised by 28% (the median by which the solid metals' calculated surface energies exceed their liquids' measured surface tensions), and were 0.76 J/m² too high on average, most of all on nitrides, SiC and diamond, and their differences were worse than predicting none (1.04 against 0.54 J/m²). The dipole is unchecked. Where two metals' barriers were calculated to differ by 0.65 eV or more, the measured difference was typically a third of that, so a ranking of metals is the calculation's, and may not hold in real contacts. The 25 electron barriers that were calculated at 0.6 eV or less, with 1.5 eV or more for holes, were 0.5 eV too low on average. About a fifth of the library was added after this comparison: most of its magnets, ordered alloys and semimetals, every crystal of over 24 atoms, and those with Pr, Nd or a noble gas. Eleven electron barriers with those metals, seven of them Cr's, were then 0.77 eV off, or 0.43 without Cr on BN, which was 2.2 eV too low. Three more were stopped unfinished.", "properties": {"electron barrier": {"bar": "missed, with an error in a change of substrate of 0.63 eV, against a bar of 0.40 and 1.31 for predicting no change", "least_change_taken_as_resolved": "0.65 eV"}, "hole barrier": {"bar": "missed, with an error in a change of substrate of 0.80 eV, against a bar of 0.40 and 1.71 for predicting no change", "least_change_taken_as_resolved": "0.8 eV"}}, "failed": {"a barrier's change between two metals on one substrate": "an error of 0.44 eV, against a bar of 0.40 and 0.38 for predicting no change", "work of separation": "an error in a change of 1.04 J/m², against a bar of 0.45 and 0.54 for predicting no change"}}, "known_limit": "Against measurements of liquid metals on crystals with a gap, this method's works of separation did worse than predicting no change. They are those of ideal, clean faces, and can be many times the measured ones, above all on diamond, SiC and nitrides. Our DFT code often warns that a k-mesh, which is shifted off Γ, lacks the crystal's symmetry. For 107 bulk crystals with that warning, the HSE06 gaps were within 0.1 eV of VASP's. Its effect on the slabs is untested.", "warnings": ["Spin–orbit coupling may close or invert As₂Te₃'s gap, which these edges don't allow for, so they may be out by a few tenths of an eV.", "Nothing tests how far the two crystals would react in time, or whether this interface could be grown. Other faces, endings or oxygen contents can give very different values."], "caution": "Some of these results are doubtful; see the notes after them.", "substrate": {"formula": "As2Te3", "space_group": "C2/m", "lattice_lengths_A": [14.653, 4.022, 10.022], "face": "(201)", "cells_in_the_ending": 1, "outer_planes_before_relaxing": "Te, Te at 0.6 Å, AsTe at 1.3 Å, As at 1.9 Å", "on_the_relaxed_bare_face": "each element's outermost atom lies at a depth of 0.0 Å for Te and 1.4 Å for As", "hse06_gap_eV": 0.67, "r2scan_rvv10_gap_without_spin_orbit_coupling_eV": 0.57, "spin_orbit_coupling_included": true, "bare_ionisation_energy_eV": 4.99, "bare_electron_affinity_eV": 4.32}, "film": {"formula": "TiSi2", "space_group": "Cmcm", "lattice_lengths_A": [3.522, 13.501, 3.563], "face": "(010)", "cells_in_the_ending": 1, "outer_planes_before_relaxing": "Ti, Si at 0.6 Å, Si at 2.2 Å, Ti at 2.8 Å", "on_the_relaxed_bare_face": "each element's outermost atom lies at a depth of 0.0 Å for Ti and 0.2 Å for Si", "note": "The lattice lengths are the unstrained crystal's, and the bare levels the strained film's.", "bare_work_function_eV": 3.66}, "fit": "8 cells of TiSi₂(010) on 2 of As₂Te₃(201), with [102] along [010], in 103.6 Å² and 176 atoms; the film is strained by +2.8% and +0.4% in the plane and −0.6% along its normal", "values": {"electron_barrier_eV": 0.38, "hole_barrier_eV": 0.28, "work_of_separation_J_per_m2": 1.55, "shortest_distance_across_A": 2.59, "interface_dipole_eV": -1.05}, "standard_errors": {}, "definitions": {"electron_barrier_eV": "The substrate's conduction edge less the Fermi level.", "hole_barrier_eV": "The Fermi level less the substrate's valence edge.", "work_of_separation_J_per_m2": "The energy to part the interface into two relaxed slabs, with the film still strained.", "shortest_distance_across_A": "The shortest distance between an atom of the substrate and one of the film.", "interface_dipole_eV": "How far joining raises the film's levels against the substrate's, from where a common vacuum level puts them."}, "search": ["the learned potential PET-MAD, with D3's dispersion, relaxed 30 placings of 3 pairs of endings, and has a work of separation of 1.75 J/m² for this one", "As₂Te₃ ends, before relaxing and in one cell of its face, in Te, Te at 0.6 Å, AsTe at 1.3 Å, As at 1.9 Å", "TiSi₂ ends, before relaxing and in one cell of its face, in Ti, Si at 0.6 Å, Si at 2.2 Å, Ti at 2.8 Å"], "other_endings": ["in the same DFT with TiSi₂ ending in Si, Ti at 0.6 Å, Si₂ at 2.6 Å, which ranks 0.49 J/m² behind: electron barrier 0.48 eV, hole barrier 0.19 eV, dipole −0.55 eV and work of separation 0.99 J/m², with a bare work function of 4.25 eV for TiSi₂ and Si–As nearest across (its joined cell's furthest atom, of Te, moved 1.68 Å; less sure, for a rearranged joined cell and the start of a reaction or of mixing)", "in the same DFT with TiSi₂ ending in Si₂, Ti at 2.0 Å, Si at 2.6 Å, which ranks 0.82 J/m² behind: electron barrier 0.21 eV, hole barrier 0.46 eV, dipole +0.75 eV and work of separation 0.75 J/m², with a bare work function of 5.28 eV for TiSi₂ and Si–As nearest across (its joined cell's furthest atom, of As, moved 2.57 Å; less sure, for a rearranged joined cell and the start of a reaction or of mixing)"], "bonding": "shortest distance across 2.59 Å (Ti–As, the film's atom first); contacts within 1.17 times their covalent radii and 0.7 Å of both atoms' shortest: Ti–As 1.9 per nm² at 2.59–2.63 Å, Ti–Te 9.6 per nm² at 2.62–2.98 Å", "structure": {"cell_A": [[-8.043, 0.0, 0.0], [-2.011, -12.884, 0.0], [0.0, 0.0, 48.0]], "symbols": "Te Te As Te As As Te As Te Te Te Te As Te As As Te As Te Te Te Te As Te As As Te As Te Te Te Te As Te As As Te As Te Te Te Te As Te As As Te As Te Te Te Te As Te As As Te As Te Te Te Te As Te As As Te As Te Te Te Te As Te As As Te As Te Te Si Si Ti Si Si Ti Si Si Ti Si Si Ti Si Si Ti Si Si Ti Si Si Ti Si Si Ti Si Si Ti Si Si Ti Si Si Ti Si Si Ti Si Si Ti Si Si Ti Si Si Ti Si Si Ti Si Si Ti Si Si Ti Si Si Ti Si Si Ti Si Si Ti Si Si Ti Si Si Ti Si Si Ti Si Si Ti Si Si Ti Si Si Ti Si Si Ti Si Si Ti Si Si Ti Si Si Ti Si Si Ti", "substrate_atoms": 80, "positions_from_the_learned_potential_A": [[-6.03, -12.17, 6.64], [-4.02, -8.79, 7.2], [-4.01, -1.55, 7.95], [-6.04, -5.15, 7.9], [-4.02, -11.18, 8.49], [-6.04, -8.05, 9.08], [-6.02, -1.14, 9.69], [-4.02, -4.76, 9.69], [-6.03, -10.43, 10.38], [-4.02, -7.06, 10.97], [-6.03, -3.83, 12.29], [-4.02, -0.46, 12.93], [-6.03, -6.16, 13.53], [-4.02, -9.83, 13.68], [-4.02, -2.9, 14.21], [-4.02, -12.61, 14.78], [-4.02, -5.69, 15.32], [-6.03, -9.36, 15.47], [-6.03, -2.17, 16.06], [-6.03, -11.69, 16.71], [-4.02, -8.46, 17.97], [-6.03, -5.09, 18.62], [-4.02, -10.79, 19.21], [-4.02, -1.57, 19.36], [-6.03, -7.53, 19.89], [-4.02, -4.36, 20.47], [-6.03, -10.32, 21.0], [-6.03, -1.1, 21.15], [-4.02, -6.8, 21.74], [-6.03, -3.43, 22.39], [-3.98, -0.63, 24.24], [-3.86, -9.72, 24.18], [-3.86, -2.53, 26.2], [-6.05, -5.9, 24.98], [-3.82, -12.06, 25.55], [-5.95, -8.49, 25.85], [-6.06, -2.92, 27.77], [-3.29, -5.29, 26.94], [-5.99, -11.07, 27.79], [-3.83, -7.79, 27.68], [-2.0, -12.17, 6.64], [-8.04, -8.79, 7.2], [-8.03, -1.55, 7.95], [-2.02, -5.15, 7.9], [-8.04, -11.18, 8.49], [-2.01, -8.05, 9.08], [-2.0, -1.14, 9.69], [-8.04, -4.76, 9.69], [-2.0, -10.43, 10.38], [-8.04, -7.06, 10.97], [-2.01, -3.83, 12.29], [-8.04, -0.46, 12.93], [-2.01, -6.16, 13.53], [-8.04, -9.83, 13.68], [-8.04, -2.9, 14.21], [-8.04, -12.61, 14.78], [-8.04, -5.69, 15.32], [-2.01, -9.36, 15.47], [-2.01, -2.17, 16.06], [-2.01, -11.69, 16.71], [-8.04, -8.46, 17.97], [-2.01, -5.09, 18.62], [-8.04, -10.79, 19.21], [-8.04, -1.57, 19.36], [-2.01, -7.53, 19.89], [-8.04, -4.36, 20.47], [-2.01, -10.32, 21.0], [-2.01, -1.1, 21.15], [-8.04, -6.8, 21.74], [-2.01, -3.43, 22.39], [-7.97, -0.54, 24.24], [-7.86, -9.88, 24.26], [-8.14, -4.44, 25.81], [-2.0, -6.03, 24.74], [-8.0, -12.14, 25.7], [-1.86, -8.81, 26.03], [-2.12, -1.34, 27.81], [-1.16, -4.8, 28.07], [-1.95, -11.14, 27.49], [-7.81, -7.94, 27.87], [-4.92, -0.61, 41.36], [-5.8, -3.03, 41.33], [-4.16, -2.22, 39.34], [-6.55, -1.42, 38.85], [-3.41, -3.83, 37.25], [-5.79, -3.02, 36.65], [-4.16, -2.21, 34.7], [-6.54, -1.41, 34.66], [-4.89, -0.61, 32.72], [-5.77, -3.02, 32.06], [-4.14, -2.21, 30.47], [-5.05, -4.56, 29.96], [-8.19, -2.22, 41.36], [-1.02, -4.64, 41.33], [-7.43, -3.83, 39.34], [-1.77, -3.03, 38.85], [-6.67, -5.44, 37.25], [-1.02, -4.63, 36.65], [-7.43, -3.82, 34.71], [-1.77, -3.02, 34.66], [-8.18, -2.23, 32.72], [-1.04, -4.63, 32.06], [-7.41, -3.83, 30.53], [-8.34, -6.25, 30.0], [-3.41, -3.83, 41.36], [-4.29, -6.25, 41.33], [-2.65, -5.44, 39.34], [-5.04, -4.64, 38.85], [-1.9, -7.05, 37.25], [-4.29, -6.25, 36.65], [-2.66, -5.43, 34.7], [-5.05, -4.63, 34.66], [-3.4, -3.81, 32.72], [-4.32, -6.18, 32.12], [-2.7, -5.42, 30.48], [-3.55, -7.85, 30.26], [-6.68, -5.44, 41.36], [-7.56, -7.86, 41.33], [-5.92, -7.05, 39.34], [-8.31, -6.25, 38.85], [-5.17, -8.66, 37.25], [-7.55, -7.86, 36.65], [-5.93, -7.04, 34.7], [-8.32, -6.24, 34.66], [-6.69, -5.42, 32.72], [-7.56, -7.85, 32.05], [-5.92, -6.98, 30.49], [-6.83, -9.49, 29.95], [-1.9, -7.05, 41.36], [-2.78, -9.47, 41.33], [-9.19, -8.67, 39.34], [-3.53, -7.86, 38.85], [-8.43, -10.27, 37.25], [-2.78, -9.47, 36.65], [-9.19, -8.66, 34.7], [-3.54, -7.85, 34.67], [-1.91, -7.04, 32.73], [-2.78, -9.49, 32.18], [-9.23, -8.69, 30.52], [-2.02, -11.08, 30.15], [-5.17, -8.66, 41.36], [-6.05, -11.08, 41.33], [-4.41, -10.28, 39.34], [-6.8, -9.47, 38.85], [-3.66, -11.88, 37.25], [-6.04, -11.08, 36.65], [-4.41, -10.27, 34.7], [-6.8, -9.47, 34.66], [-5.19, -8.66, 32.72], [-6.05, -11.09, 32.02], [-4.39, -10.26, 30.49], [-5.26, -12.7, 29.92], [-8.44, -10.27, 41.36], [-9.32, -12.69, 41.33], [-7.68, -11.89, 39.34], [-2.02, -11.08, 38.85], [-4.91, -0.61, 37.25], [-9.31, -12.69, 36.65], [-7.67, -11.88, 34.7], [-2.02, -11.08, 34.67], [-8.42, -10.28, 32.73], [-9.28, -12.7, 32.12], [-7.69, -11.92, 30.43], [-6.52, -1.44, 30.05], [-3.66, -11.88, 41.36], [-2.53, -1.42, 41.33], [-0.89, -0.61, 39.34], [-5.29, -12.69, 38.85], [-8.18, -2.22, 37.25], [-2.53, -1.41, 36.65], [-0.89, -0.61, 34.7], [-5.29, -12.69, 34.66], [-3.66, -11.9, 32.73], [-2.51, -1.42, 32.04], [-0.85, -0.6, 30.51], [-1.73, -3.04, 29.95]], "relaxed_positions_A": [[-6.03, -12.17, 6.64], [-4.02, -8.79, 7.2], [-4.01, -1.55, 7.95], [-6.04, -5.15, 7.9], [-4.02, -11.18, 8.49], [-6.04, -8.05, 9.08], [-6.02, -1.14, 9.69], [-4.02, -4.76, 9.69], [-6.03, -10.43, 10.38], [-4.02, -7.06, 10.97], [-6.03, -3.83, 12.29], [-4.02, -0.46, 12.93], [-6.03, -6.16, 13.53], [-4.02, -9.83, 13.68], [-4.02, -2.9, 14.21], [-4.02, -12.61, 14.78], [-4.02, -5.69, 15.32], [-6.03, -9.36, 15.47], [-6.03, -2.17, 16.06], [-6.03, -11.69, 16.71], [-4.02, -8.46, 17.97], [-6.03, -5.09, 18.62], [-4.02, -10.79, 19.21], [-4.02, -1.57, 19.36], [-6.03, -7.53, 19.89], [-4.02, -4.36, 20.47], [-6.03, -10.32, 21.0], [-6.03, -1.1, 21.15], [-4.02, -6.8, 21.74], [-6.03, -3.43, 22.39], [-3.97, -0.68, 24.16], [-3.88, -9.75, 24.14], [-3.86, -2.55, 26.16], [-6.06, -5.98, 24.91], [-3.85, -12.07, 25.52], [-5.91, -8.59, 25.73], [-6.04, -2.9, 27.84], [-3.35, -5.3, 26.89], [-6.03, -11.09, 27.77], [-3.84, -7.85, 27.67], [-2.0, -12.17, 6.64], [-8.04, -8.79, 7.2], [-8.03, -1.55, 7.95], [-2.02, -5.15, 7.9], [-8.04, -11.18, 8.49], [-2.01, -8.05, 9.08], [-2.0, -1.14, 9.69], [-8.04, -4.76, 9.69], [-2.0, -10.43, 10.38], [-8.04, -7.06, 10.97], [-2.01, -3.83, 12.29], [-8.04, -0.46, 12.93], [-2.01, -6.16, 13.53], [-8.04, -9.83, 13.68], [-8.04, -2.9, 14.21], [-8.04, -12.61, 14.78], [-8.04, -5.69, 15.32], [-2.01, -9.36, 15.47], [-2.01, -2.17, 16.06], [-2.01, -11.69, 16.71], [-8.04, -8.46, 17.97], [-2.01, -5.09, 18.62], [-8.04, -10.79, 19.21], [-8.04, -1.57, 19.36], [-2.01, -7.53, 19.89], [-8.04, -4.36, 20.47], [-2.01, -10.32, 21.0], [-2.01, -1.1, 21.15], [-8.04, -6.8, 21.74], [-2.01, -3.43, 22.39], [-7.99, -0.56, 24.21], [-7.87, -9.92, 24.17], [-8.09, -4.48, 25.78], [-1.94, -6.03, 24.74], [-7.99, -12.19, 25.55], [-1.79, -8.83, 26.06], [-2.12, -1.35, 27.76], [-1.22, -4.8, 28.06], [-1.95, -11.19, 27.48], [-7.75, -7.9, 27.84], [-4.92, -0.61, 41.38], [-5.79, -3.03, 41.36], [-4.16, -2.22, 39.36], [-6.55, -1.41, 38.88], [-3.4, -3.83, 37.28], [-5.79, -3.02, 36.67], [-4.15, -2.22, 34.72], [-6.54, -1.41, 34.69], [-4.9, -0.6, 32.72], [-5.78, -3.02, 32.09], [-4.13, -2.22, 30.49], [-5.05, -4.61, 30.06], [-8.19, -2.22, 41.38], [-1.02, -4.64, 41.36], [-7.43, -3.83, 39.36], [-1.77, -3.02, 38.88], [-6.67, -5.44, 37.28], [-1.02, -4.63, 36.67], [-7.43, -3.83, 34.72], [-1.77, -3.02, 34.68], [-8.18, -2.22, 32.73], [-1.03, -4.63, 32.07], [-7.42, -3.83, 30.51], [-8.32, -6.25, 29.98], [-3.41, -3.83, 41.38], [-4.29, -6.25, 41.36], [-2.65, -5.44, 39.36], [-5.04, -4.63, 38.88], [-1.9, -7.05, 37.28], [-4.28, -6.24, 36.67], [-2.65, -5.43, 34.73], [-5.04, -4.63, 34.7], [-3.39, -3.83, 32.73], [-4.3, -6.21, 32.15], [-2.68, -5.42, 30.5], [-3.55, -7.85, 30.27], [-6.68, -5.44, 41.38], [-7.55, -7.86, 41.36], [-5.92, -7.05, 39.36], [-8.31, -6.24, 38.88], [-5.16, -8.66, 37.28], [-7.55, -7.85, 36.67], [-5.92, -7.04, 34.72], [-8.31, -6.24, 34.68], [-6.69, -5.43, 32.73], [-7.56, -7.86, 32.08], [-5.93, -7.01, 30.51], [-6.82, -9.48, 29.93], [-1.9, -7.05, 41.38], [-2.78, -9.47, 41.36], [-9.19, -8.66, 39.36], [-3.53, -7.85, 38.88], [-8.43, -10.27, 37.28], [-2.78, -9.46, 36.67], [-9.19, -8.66, 34.72], [-3.53, -7.85, 34.7], [-1.9, -7.04, 32.75], [-2.78, -9.48, 32.18], [-9.21, -8.67, 30.56], [-2.02, -11.07, 30.19], [-5.17, -8.66, 41.38], [-6.05, -11.08, 41.36], [-4.41, -10.27, 39.36], [-6.8, -9.47, 38.88], [-3.66, -11.88, 37.28], [-6.04, -11.07, 36.67], [-4.41, -10.27, 34.72], [-6.8, -9.46, 34.68], [-5.18, -8.67, 32.74], [-6.04, -11.08, 32.05], [-4.4, -10.27, 30.51], [-5.29, -12.69, 29.89], [-8.44, -10.27, 41.38], [-9.31, -12.69, 41.36], [-7.68, -11.88, 39.36], [-2.02, -11.08, 38.88], [-4.91, -0.61, 37.28], [-9.31, -12.68, 36.67], [-7.67, -11.88, 34.72], [-2.02, -11.08, 34.7], [-8.41, -10.27, 32.75], [-9.29, -12.68, 32.16], [-7.68, -11.9, 30.47], [-6.52, -1.41, 30.12], [-3.66, -11.88, 41.38], [-2.53, -1.41, 41.36], [-0.89, -0.61, 39.36], [-5.29, -12.69, 38.88], [-8.18, -2.22, 37.28], [-2.52, -1.41, 36.67], [-0.89, -0.61, 34.72], [-5.29, -12.68, 34.68], [-3.66, -11.89, 32.74], [-2.52, -1.41, 32.07], [-0.86, -0.6, 30.54], [-1.73, -3.02, 29.92]], "largest_force_eV_per_A": 0.049}, "notes_on_the_results": {"warnings": ["The joined cell has rearranged, moving an atom of As in As₂Te₃ by 2.1 Å, and another search could end elsewhere.", "The crystals have begun to react or mix, and the values include that. These atoms have lost at least half of their shortest bonds to their own crystal, and are bonded to the other: 1 As of As₂Te₃ (from Te to Ti)."]}, "run_times": ["structure search with the learned potential PET-MAD and D3 (176 atoms): 326 s on 16 vCPUs (AMD EPYC).", "r²SCAN+rVV10 potentials and edges of a bulk crystal in our DFT code (10 atoms): 6 s on 16 vCPUs (AMD EPYC).", "HSE06 band edges of a bulk crystal in our DFT code (10 atoms): 19 s on 16 vCPUs (AMD EPYC).", "r²SCAN+rVV10 relaxation of a slab in our DFT code, 7 runs (80 to 176 atoms): 53 to 979 s each on 16 vCPUs (AMD EPYC).", "r²SCAN+rVV10 single point of a slab in our DFT code, 6 runs (80 to 176 atoms): 24 to 643 s each on 16 vCPUs (AMD EPYC, Intel Xeon).", "r²SCAN+rVV10 single point of a slab in our DFT code (176 atoms): 241 s on 60 vCPUs (AMD EPYC)."]}